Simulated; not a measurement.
{"material": "Pnnm OsSb₂(110) on F-43m AlSb(110)", "family": "junctions of semiconductors and insulators", "design": {"substrate": "AlSb", "film": "OsSb2", "fit": 1}, "method": "One abrupt interface between two stoichiometric slabs in vacuum, at 0 K, with the film strained to the substrate. Indices are on the axes of each space group's standard setting. Each crystal was relaxed beforehand in r²SCAN+rVV10 in VASP. The learned potential PET-MAD ranked its faces and endings, and with D3 chose the arrangement, and but for magnetic metals and some other magnets set the film's thinning and inner displacements and each slab's far face, which DFT holds as they are. r²SCAN+rVV10 in our DFT code (PAW, 480 eV, dipole correction) relaxed up to 6 Å on each side of the interface, and the same atoms of each slab alone, for up to three pairs of endings. The values are those of the pair with the highest work of separation less the cost of its two cuts, which is the potential's less what the bare slabs gain in DFT. Band edges are those of the unstrained bulk crystals in HSE06, plus any spin–orbit shift from r²SCAN in VASP, lined up by the atoms' potentials in each slab's middle, and followed to the interface along any field there.", "check_against_measurements": {"summary": "The valence offsets were compared with published measurements on 103 pairs, whatever face was measured, and the conduction offsets on 40, many of them derived from measured gaps. They were 0.91 and 0.93 eV off (root mean square). Half of the valence offsets were within 0.38 eV, but 19 missed by over 1 eV, and the worst by 3.9 eV. Sorted afterwards, those with a face that is said to be made neutral by a partly filled plane, or with a warning of a field, did no better than predicting no change, and those with a gap of over 6 eV were about 1.2 eV off. The work and the dipole are unchecked. About a fifth of the library was added after this comparison: most of its magnets, ordered alloys and semimetals, every crystal of over 24 atoms, and those with Pr, Nd or a noble gas.", "properties": {"valence offset": {"bar": "missed, with a mean error in a change of 0.92 eV, against a bar of 0.35 and 1.76 for predicting no change", "least_change_taken_as_resolved": "0.95 eV"}, "conduction offset": {"bar": "missed, with a mean error in a change of 0.70 eV, against a bar of 0.35 and 1.42 for predicting no change", "least_change_taken_as_resolved": "0.95 eV"}}}, "known_limit": "Our DFT code often warns that a k-mesh, which is shifted off Γ, lacks the crystal's symmetry. For 107 bulk crystals with that warning, the HSE06 gaps were within 0.1 eV of VASP's. Its effect on the slabs is untested.", "warnings": ["Nothing tests how far the two crystals would react in time, or whether this interface could be grown. Other faces, endings or oxygen contents can give very different values."], "caution": "Some of these results are doubtful; see the notes after them.", "substrate": {"formula": "AlSb", "space_group": "F-43m", "lattice_lengths_A": [6.165, 6.165, 6.165], "face": "(110)", "cells_in_the_ending": 1, "outer_planes_before_relaxing": "AlSb, AlSb at 2.2 Å", "on_the_relaxed_bare_face": "each element's outermost atom lies at a depth of 0.0 Å for Sb and 0.8 Å for Al", "hse06_gap_eV": 1.55, "r2scan_rvv10_gap_without_spin_orbit_coupling_eV": 1.45, "spin_orbit_coupling_included": true, "bare_ionisation_energy_eV": 5.07, "bare_electron_affinity_eV": 3.51}, "film": {"formula": "OsSb2", "space_group": "Pnnm", "lattice_lengths_A": [5.95, 6.703, 3.226], "face": "(110)", "cells_in_the_ending": 1, "outer_planes_before_relaxing": "Sb, Sb at 1.3 Å, Os₂ at 2.0 Å, Sb at 2.8 Å", "on_the_relaxed_bare_face": "each element's outermost atom lies at a depth of 0.0 Å for Sb and 1.6 Å for Os", "note": "The lattice lengths are the unstrained crystal's, and the bare levels the strained film's.", "hse06_gap_eV": 0.88, "r2scan_rvv10_gap_without_spin_orbit_coupling_eV": 0.51, "spin_orbit_coupling_included": true, "bare_ionisation_energy_eV": 5.16, "bare_electron_affinity_eV": 4.27}, "fit": "2 cells of OsSb₂(110) on 2 of AlSb(110), with [001] along [001], in 53.8 Å² and 104 atoms; the film is strained by −2.7% and −4.4% in the plane and +1.8% along its normal", "values": {"valence_offset_eV": -0.29, "conduction_offset_eV": -0.96, "work_of_separation_J_per_m2": 0.77, "shortest_distance_across_A": 2.73, "interface_dipole_eV": -0.2, "alignment": "staggered (type II), with the lower conduction edge in OsSb₂ and the higher valence edge in AlSb"}, "standard_errors": {}, "definitions": {"valence_offset_eV": "The film's valence edge less the substrate's.", "conduction_offset_eV": "The film's conduction edge less the substrate's.", "work_of_separation_J_per_m2": "The energy to part the interface into two relaxed slabs, with the film still strained.", "shortest_distance_across_A": "The shortest distance between an atom of the substrate and one of the film.", "interface_dipole_eV": "How far joining raises the film's levels against the substrate's, from where a common vacuum level puts them."}, "search": ["the learned potential PET-MAD, with D3's dispersion, relaxed 32 placings, and has a work of separation of 0.73 J/m² for this one", "AlSb ends, before relaxing and in one cell of its face, in AlSb, AlSb at 2.2 Å", "OsSb₂ ends, before relaxing and in one cell of its face, in Sb, Sb at 1.3 Å, Os₂ at 2.0 Å, Sb at 2.8 Å"], "other_endings": [], "bonding": "shortest distance across 2.73 Å (Sb–Al, the film's atom first); contacts within 1.17 times their covalent radii and 0.7 Å of both atoms' shortest: Sb–Al 3.7 per nm² at 2.73 Å, Sb–Sb 1.9 per nm² at 2.80 Å", "structure": {"cell_A": [[0.0, 6.165, 0.0], [-8.719, 0.0, 0.0], [0.0, 0.0, 60.48]], "symbols": "Al Sb Al Sb Al Sb Al Sb Al Sb Al Sb Al Sb Al Sb Al Sb Al Sb Al Sb Al Sb Al Sb Al Sb Al Sb Al Sb Al Sb Al Sb Al Sb Al Sb Al Sb Al Sb Sb Sb Os Os Sb Sb Sb Sb Os Os Sb Sb Sb Sb Os Os Sb Sb Sb Sb Os Os Sb Sb Sb Sb Os Os Sb Sb Sb Sb Os Os Sb Sb Sb Sb Os Os Sb Sb Sb Sb Os Os Sb Sb Sb Sb Os Os Sb Sb Sb Sb Os Os Sb Sb", "substrate_atoms": 44, "positions_from_the_learned_potential_A": [[-4.37, 0.49, 8.29], [-2.18, 1.73, 7.48], [-2.18, 3.06, 9.81], [-4.36, 4.61, 9.95], [-4.36, 0.02, 12.11], [-2.18, 1.57, 12.06], [-2.18, 3.08, 14.26], [-4.36, 4.62, 14.26], [-4.36, 0.0, 16.44], [-2.18, 1.54, 16.44], [-2.18, 3.08, 18.62], [-4.36, 4.62, 18.62], [-4.36, 0.0, 20.8], [-2.18, 1.54, 20.8], [-2.18, 3.08, 22.98], [-4.36, 4.62, 22.98], [-4.4, 0.06, 25.09], [-2.15, 1.51, 25.11], [-2.19, 3.27, 27.11], [-4.5, 4.53, 27.12], [-4.46, 0.03, 29.1], [-2.16, 1.4, 28.9], [-0.01, 0.49, 8.29], [-6.54, 1.73, 7.48], [-6.54, 3.06, 9.81], [-8.72, 4.61, 9.95], [-0.0, 0.02, 12.11], [-6.54, 1.57, 12.06], [-6.54, 3.08, 14.26], [-8.72, 4.62, 14.26], [0.0, 0.0, 16.44], [-6.54, 1.54, 16.44], [-6.54, 3.08, 18.62], [0.0, 4.62, 18.62], [-8.72, 0.0, 20.8], [-6.54, 1.54, 20.8], [-6.54, 3.08, 22.98], [-8.72, 4.62, 22.98], [-8.68, 6.12, 25.19], [-6.58, 1.57, 25.23], [-6.58, 2.96, 27.55], [-8.65, 4.64, 27.45], [-8.62, 0.19, 29.54], [-6.41, 1.71, 29.99], [-2.98, 5.08, 53.0], [-7.12, 0.46, 52.16], [-0.37, 5.08, 51.32], [-4.61, 0.45, 51.38], [-2.21, 0.45, 50.37], [-5.21, 5.08, 49.3], [-8.01, 5.08, 48.9], [-2.3, 0.46, 47.61], [-4.22, 5.07, 46.77], [-8.58, 0.45, 46.77], [-6.15, 0.44, 45.94], [-0.39, 5.08, 44.68], [-3.18, 5.07, 44.34], [-6.14, 0.46, 43.08], [-8.07, 5.07, 42.24], [-3.71, 0.45, 42.24], [-1.27, 0.44, 41.41], [-4.24, 5.08, 40.15], [-7.02, 5.07, 39.81], [-1.27, 0.46, 38.55], [-3.19, 5.07, 37.71], [-7.55, 0.45, 37.72], [-5.12, 0.44, 36.88], [-8.08, 5.07, 35.59], [-2.16, 5.09, 35.28], [-5.2, 0.51, 34.11], [-6.97, 5.06, 33.2], [-2.8, 0.42, 33.18], [-0.34, 0.34, 32.19], [-4.47, 5.08, 31.6], [-2.98, 1.99, 53.0], [-7.12, 3.54, 52.16], [-0.37, 1.99, 51.32], [-4.61, 3.53, 51.38], [-2.21, 3.54, 50.37], [-5.21, 1.99, 49.3], [-8.01, 1.99, 48.9], [-2.3, 3.55, 47.61], [-4.22, 1.99, 46.77], [-8.58, 3.53, 46.77], [-6.15, 3.52, 45.94], [-0.39, 2.0, 44.68], [-3.18, 1.99, 44.34], [-6.14, 3.55, 43.08], [-8.07, 1.99, 42.24], [-3.71, 3.53, 42.24], [-1.27, 3.52, 41.41], [-4.24, 2.0, 40.15], [-7.02, 1.99, 39.81], [-1.27, 3.55, 38.55], [-3.19, 1.99, 37.71], [-7.55, 3.53, 37.72], [-5.12, 3.52, 36.88], [-8.12, 1.98, 35.58], [-2.19, 2.0, 35.21], [-5.2, 3.44, 34.1], [-7.15, 1.95, 33.1], [-2.76, 3.61, 33.18], [-0.28, 3.56, 32.34], [-3.46, 2.06, 31.26]], "relaxed_positions_A": [[-4.37, 0.49, 8.29], [-2.18, 1.73, 7.48], [-2.18, 3.06, 9.81], [-4.36, 4.61, 9.95], [-4.36, 0.02, 12.11], [-2.18, 1.57, 12.06], [-2.18, 3.08, 14.26], [-4.36, 4.62, 14.26], [-4.36, 0.0, 16.44], [-2.18, 1.54, 16.44], [-2.18, 3.08, 18.62], [-4.36, 4.62, 18.62], [-4.36, 0.0, 20.8], [-2.18, 1.54, 20.8], [-2.18, 3.08, 22.98], [-4.36, 4.62, 22.98], [-4.38, 0.05, 25.1], [-2.13, 1.51, 25.11], [-2.14, 3.24, 27.13], [-4.44, 4.52, 27.14], [-4.37, -0.01, 29.15], [-2.1, 1.41, 28.98], [-0.01, 0.49, 8.29], [-6.54, 1.73, 7.48], [-6.54, 3.06, 9.81], [-8.72, 4.61, 9.95], [-0.0, 0.02, 12.11], [-6.54, 1.57, 12.06], [-6.54, 3.08, 14.26], [-8.72, 4.62, 14.26], [0.0, 0.0, 16.44], [-6.54, 1.54, 16.44], [-6.54, 3.08, 18.62], [0.0, 4.62, 18.62], [-8.72, 0.0, 20.8], [-6.54, 1.54, 20.8], [-6.54, 3.08, 22.98], [-8.72, 4.62, 22.98], [-8.66, 6.11, 25.21], [-6.56, 1.55, 25.2], [-6.53, 2.93, 27.51], [-8.61, 4.62, 27.46], [-8.59, 0.13, 29.59], [-6.4, 1.66, 29.91], [-3.03, 5.12, 53.13], [-7.18, 0.51, 52.29], [-0.43, 5.12, 51.44], [-4.66, 0.5, 51.51], [-2.27, 0.5, 50.49], [-5.27, 5.12, 49.43], [-8.07, 5.12, 49.03], [-2.36, 0.51, 47.74], [-4.28, 5.12, 46.9], [-8.64, 0.5, 46.9], [-6.21, 0.49, 46.06], [-0.45, 5.13, 44.81], [-3.24, 5.12, 44.47], [-6.2, 0.51, 43.21], [-8.12, 5.12, 42.37], [-3.76, 0.5, 42.37], [-1.33, 0.49, 41.53], [-4.29, 5.13, 40.28], [-7.08, 5.12, 39.94], [-1.32, 0.51, 38.68], [-3.25, 5.12, 37.84], [-7.61, 0.5, 37.84], [-5.17, 0.49, 37.0], [-8.16, 5.12, 35.73], [-2.23, 5.17, 35.4], [-5.24, 0.53, 34.22], [-7.06, 5.09, 33.38], [-2.85, 0.52, 33.28], [-0.38, 0.37, 32.27], [-4.46, 5.13, 31.68], [-3.03, 2.04, 53.13], [-7.18, 3.59, 52.29], [-0.43, 2.04, 51.44], [-4.66, 3.58, 51.51], [-2.27, 3.58, 50.49], [-5.27, 2.04, 49.43], [-8.07, 2.04, 49.03], [-2.36, 3.59, 47.74], [-4.28, 2.04, 46.9], [-8.64, 3.58, 46.9], [-6.21, 3.57, 46.06], [-0.45, 2.04, 44.81], [-3.24, 2.04, 44.47], [-6.2, 3.59, 43.21], [-8.12, 2.04, 42.37], [-3.76, 3.58, 42.37], [-1.33, 3.57, 41.53], [-4.29, 2.04, 40.28], [-7.08, 2.04, 39.94], [-1.32, 3.59, 38.68], [-3.25, 2.04, 37.84], [-7.61, 3.58, 37.84], [-5.17, 3.57, 37.0], [-8.18, 2.02, 35.72], [-2.25, 2.05, 35.37], [-5.25, 3.5, 34.21], [-7.22, 1.98, 33.3], [-2.8, 3.65, 33.35], [-0.35, 3.58, 32.52], [-3.47, 2.15, 31.3]], "largest_force_eV_per_A": 0.063}, "notes_on_the_results": {"warnings": ["Alone, the slab of OsSb₂ has states deep in its gap, as a face that isn't fully reconstructed does. Its bare levels, the dipole and the work may therefore be far from a real surface's, and so may the line-up where the crystals hardly bond.", "The joined cell has next to no gap in r²SCAN, so the offsets depend on how the states there are filled.", "The joined cell has rearranged, moving an atom of Sb in OsSb₂ by 1.3 Å, and another search could end elsewhere.", "Alone, the slab of OsSb₂ has rearranged, moving an atom of Sb by 1.3 Å. Its bare levels are that slab's, and the work is measured against it."]}, "run_times": ["structure search with the learned potential PET-MAD and D3 (104 atoms): 197 s on 16 vCPUs (AMD EPYC).", "r²SCAN+rVV10 potentials and edges of a bulk crystal in our DFT code, 2 runs (2 to 6 atoms): 4 to 8 s each on 16 vCPUs (AMD EPYC).", "HSE06 band edges of a bulk crystal in our DFT code, 2 runs (2 to 6 atoms): 11 to 15 s each on 16 vCPUs (AMD EPYC).", "r²SCAN+rVV10 relaxation of a slab in our DFT code, 3 runs (44 to 104 atoms): 38 to 446 s each on 16 vCPUs (AMD EPYC).", "r²SCAN+rVV10 single point of a slab in our DFT code, 3 runs (44 to 104 atoms): 41 to 237 s each on 16 vCPUs (AMD EPYC, Intel Xeon)."]}